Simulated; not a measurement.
{"formula": "FrRbTe5", "space_group": "Cm", "property": "band gap", "method": {"name": "HSE06, without phonons or spin–orbit coupling, but for the values that name the coupling", "program": "dft", "known_error": "In our tests on 27 semiconductors to which it gave under 1 eV, HSE06 missed the measured gap by 0.2 eV on average."}, "notes": ["HSE06's band edges were sought on its k-mesh, at points where the ground state's bands lie at or near their edges, and where its own levels pointed to a narrower gap. So a place that symmetry doesn't fix is usually taken from those bands, and is only rough.", "The change that spin–orbit coupling makes to the gap is from HSE06 made self-consistent with it.", "In our tests on 16 gaps under 4 eV, HSE06 with the coupling was 0.2 eV narrower than measured on average, and it can be 1 eV narrower in an ionic crystal.", "Coordinates of k are in the reciprocal axes of the conventional cell.", "The remaining notes are on the crystal's structure and ground state.", "Nearly all the compounds of Fr from which the hull is built are copies of like elements' compounds, so a missing competing phase is likelier than usual."], "structure": {"cell": {"a": 12.064, "b": 9.336, "c": 5.774, "beta": 117.94}, "sites": [["Fr", "2a", 0, 0, 0], ["Rb", "2a", 0.36, 0, 0.718], ["Te", "2a", 0.6794, 0, 0.3612], ["Te", "4b", 0.0899, 0.2693, 0.6036], ["Te", "4b", 0.2745, 0.2637, 0.1271]], "relaxed_in": "r²SCAN+rVV10", "starting_structure": "a guess, made by putting other elements into another crystal's structure, with its cell estimated from like compounds, by learned potentials and a fit to DFT's volumes"}, "values": {"band_gap_eV": 0.99, "gap_type": "indirect", "valence_top_at": "Γ", "conduction_bottom_at": "near k = (1, 0.33, −0.5)", "least_direct_gap_eV": 1.24, "least_direct_gap_at": "zone-boundary point k = (1, 0, −0.5)", "band_gap_with_spin_orbit_eV": 0.87, "least_direct_gap_with_spin_orbit_eV": 1.13}, "ground_state": {"method": "r²SCAN+rVV10", "program": "dft", "energy_above_hull_meV_per_atom": 8, "band_gap_eV": 0.63, "band_gap_with_spin_orbit_eV": 0.54, "magnetic_order": "none"}, "run_times": {"this_property": ["HSE06 single point with band energies (7 atoms, 75 k-points, bands at 9 k-points): 31 s on 32 vCPUs (Intel Xeon).", "HSE06 single point with band energies (7 atoms, 18 k-points, bands at 1 k-point): 19 s on 16 vCPUs (Intel Xeon).", "HSE06+SOC single point with band energies (7 atoms, 18 k-points, bands at 1 k-point): 4.8 min on 32 vCPUs (Intel Xeon).", "Together these used 2.9 vCPU-hours."]}}